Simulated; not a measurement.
{"series": "Pairs of Ta on a site of Zr with a defect on a site of Zr in monoclinic ZrO2, at the charge -1", "what_changes": "the partner", "about": "These values are gathered from the members' own records, and the series may have further members that aren't given here. A pair of members is compared in the methods that have both. The methods disagree on it if two put it in opposite orders, each by more than any stated margin, and it's otherwise too close to tell if one is within that margin. Signs are counted likewise. A percentage is null where the mean size is within the margin. Agreement between methods doesn't show that they're right.", "quantities": [{"quantity": "the relaxation volume with the Fermi level tied to the valence band's edge, in Å³", "methods_and_checks": ["Plane-wave PAW DFT, from supercells' stresses, with each method on its own lattice. Against measurements, and as a share of their mean size, HSE06 missed the volumes of 12 dopants in Si, Ge, GaAs and diamond by 20% on average, the pressure shifts of 16 levels in Si, Ge, GaAs and InP by 19%, and the traceless dipoles of 6 defects in Si and diamond by 26%, with every clear sign right. Most of those levels' shifts are largely the band's own. No other host was checked, and so no oxide or nitride."], "members": [{"member": "Al on a site of Zr", "HSE06": -7.4, "DD-r²SCAN": -5.3, "r²SCAN": -5.9}, {"member": "Ca on a site of Zr", "HSE06": 3.6, "DD-r²SCAN": 4.2, "r²SCAN": 4.0}, {"member": "Ga on a site of Zr", "HSE06": -4.7, "DD-r²SCAN": -2.9, "r²SCAN": -3.4}, {"member": "Ge on a site of Zr", "HSE06": 3.3, "DD-r²SCAN": 4.8, "r²SCAN": 4.4}, {"member": "La on a site of Zr", "HSE06": 10.6, "DD-r²SCAN": 11.3, "r²SCAN": 11.0}, {"member": "Mg on a site of Zr", "HSE06": -3.9, "DD-r²SCAN": -2.8, "r²SCAN": -2.9}, {"member": "Sc on a site of Zr", "HSE06": -2.6, "DD-r²SCAN": -1.4, "r²SCAN": -2.2, "HSEsol": -0.7}, {"member": "Si on a site of Zr", "HSE06": 3.0, "DD-r²SCAN": 6.5, "r²SCAN": 5.5}, {"member": "Sr on a site of Zr", "HSE06": 8.5, "DD-r²SCAN": 8.7, "r²SCAN": 8.6}, {"member": "Y on a site of Zr", "HSE06": 3.7, "DD-r²SCAN": 4.9, "r²SCAN": 4.3, "HSEsol": 5.4}], "agreement": {"margin": 0.7, "all methods": {"on_each_member's_sign": {"agree": 9, "disagree": 0, "too_close_to_tell": 1}, "on_each_pair's_order": {"agree": 37, "disagree": 0, "too_close_to_tell": 8}}, "DD-r²SCAN against HSE06": {"on_each_member's_sign": {"agree": 10, "disagree": 0}, "on_each_pair's_order": {"agree": 38, "disagree": 0, "too_close_to_tell": 7}, "mean_difference": 1.39, "mean_absolute_difference_as_percent_of_the_mean_size": 27.1, "mean_absolute_difference_in_changes_between_members_as_percent_of_their_mean_size": 15.1}, "r²SCAN against HSE06": {"on_each_member's_sign": {"agree": 10, "disagree": 0}, "on_each_pair's_order": {"agree": 37, "disagree": 0, "too_close_to_tell": 8}, "mean_difference": 0.93, "mean_absolute_difference_as_percent_of_the_mean_size": 18.1, "mean_absolute_difference_in_changes_between_members_as_percent_of_their_mean_size": 11.7}, "HSEsol against HSE06": {"on_each_member's_sign": {"agree": 1, "disagree": 0, "too_close_to_tell": 1}, "on_each_pair's_order": {"agree": 1, "disagree": 0}, "mean_difference": 1.8, "mean_absolute_difference_as_percent_of_the_mean_size": 57.1, "mean_absolute_difference_in_changes_between_members_as_percent_of_their_mean_size": 3.2}}}]}